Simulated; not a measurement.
{"formula": "NaCa3OsO6", "space_group": "R-3c", "property": "magnetic ground state among collinear orders", "method": {"name": "r²SCAN", "program": "dft", "known_error": "On insulators without a U in our tests, it told rightly whether a magnet has a net moment or is an antiferromagnet in 124 of 135, missed measured ordered moments by 0.4 μB on average, and gave an order to 9 of 22 that really have none. Its competing phases and elements may have used any of our builds. Put on one zero, their energies agreed within 0.13 meV per atom in nine of ten, but about one magnetic run in fifty ended in another state."}, "notes": ["The moments are spins alone, and a site's is that within a sphere whose radius is about 0.4 of its atom's shortest bond. That holds only a third to three quarters of a 4d or 5d ion's spin.", "The values with spin–orbit coupling rest on a further run, with no atom moved and the spins started along c. All the others leave it out.", "With spin–orbit coupling a gap in r²SCAN is usually too narrow, so it needn't be nearer the real one than the gap without.", "The magnetic orders were compared without spin–orbit coupling, which is strong on Os, and can change which is lowest."], "caution": "Some of these results are doubtful; see the notes after them.", "values": {"magnetic_order": "antiferromagnetic", "kind_of_order_is_decided_in_this_method": true, "net_moment_μB_per_formula_unit": 0.0, "site_moments_μB": {"Os": [1.34, -1.34], "O": [0.11, -0.11]}, "with_spin_orbit": {"sizes_of_spin_moments_μB": {"Os": 1.29}}, "without_it_on_the_same_k_points": {"sizes_of_spin_moments_μB": {"Os": 1.34}}, "list_of_orders": [{"order": "the ground state's order (spins opposed in all of the Os–Os pairs at 5.58 Å, all at 5.66 Å and none at 6.51 Å)", "energy_meV_per_magnetic_atom": -39}, {"order": "spins opposed in half of the Os–Os pairs at 5.58 Å, half at 5.66 Å and all at 6.51 Å", "energy_meV_per_magnetic_atom": -24}, {"order": "spins opposed in all of the Os–Os pairs at 5.58 Å, 1/3 at 5.66 Å and 2/3 at 6.51 Å", "energy_meV_per_magnetic_atom": -23}, {"order": "spins opposed in half of the Os–Os pairs at 5.58 Å, half at 5.66 Å and 1/3 at 6.51 Å", "energy_meV_per_magnetic_atom": -21}, {"order": "parallel spins", "energy_meV_per_magnetic_atom": 0}]}, "structure": {"cell": {"a": 9.254, "c": 11.157}, "sites": [["Na", "6a", 0, 0, 0.25], ["Ca", "18e", 0.3529, 0, 0.25], ["Os", "6b", 0, 0, 0], ["O", "36f", 0.0319, 0.1892, 0.3996]], "relaxed_in": "r²SCAN", "starting_structure": "a guess, made by putting other elements into another crystal's structure, and relaxing or resizing it with learned potentials"}, "ground_state": {"method": "r²SCAN", "program": "dft", "energy_above_hull_meV_per_atom": 0}, "notes_on_the_results": {"notes": ["By their coarse meshes of k-points, the list's energies can be several meV off.", "Spins are opposed in all of the Os–Os pairs at 5.58 Å and in all at 5.66 Å. The spins form alternating (101) layers, 3.3 Å apart.", "This is the lowest state found from seven collinear starts. The list's distances and energies, per Os, are from rougher runs with fewer k-points, on the structure relaxed from parallel spins. With the full k-points, and relaxed only where that promised a gain, this state lies 39 meV per Os below parallel spins. Relaxing this order promised next to no gain, so its structure is the one to which the parallel start relaxed. The list leaves out further states, from −21 up.", "Without a U, the gap in r²SCAN of a compound with moments on an open d shell can be several times too narrow."]}}